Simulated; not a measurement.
{"material": "Pm-3m TiRe(100) on Pm-3m Ca₃BiN(100)", "family": "metals on semiconductors and insulators", "design": {"substrate": "Ca3BiN", "film": "TiRe", "fit": 1}, "method": "One abrupt interface between two stoichiometric slabs in vacuum, at 0 K, with the film strained to the substrate. Indices are on the axes of each space group's standard setting. Each crystal was relaxed beforehand in r²SCAN+rVV10 in VASP. The learned potential PET-MAD ranked its faces and endings, and with D3 chose the arrangement, and but for magnetic metals and some other magnets set the film's thinning and inner displacements and each slab's far face, which DFT holds as they are. r²SCAN+rVV10 in our DFT code (PAW, 480 eV, dipole correction) relaxed up to 6 Å on each side of the interface, and the same atoms of each slab alone, for up to three pairs of endings. The values are those of the pair with the highest work of separation less the cost of its two cuts, which is the potential's less what the bare slabs gain in DFT. That pair's bare film is then compared, by its shape, with a table, made once beforehand, of the substrates that this library's calculations relaxed for the same cut of its face. Here the most like of them lies clearly above the lowest in a cell that tiles this one, of those with no more paired anions. So the film is also started from that lowest slab, strained to fit, and relaxed and run in the same way as the search's. It ends 0.15 J/m² lower, so the work of separation, the film's bare levels and the dipole are that film's. Band edges are those of the unstrained bulk crystals in HSE06, plus any spin–orbit shift, lined up by the atoms' potentials in each slab's middle, and followed to the interface along any field there. The spin–orbit shifts of Ca₃BiN are HSE06's own, on that build. They're how far the whole zone's edges move, against the mean potential, when the coupling is turned on.", "check_against_measurements": {"summary": "The barriers were compared with published measurements on 249 pairs, whatever face was measured and with a pair's two barriers related by its measured gap, and were 0.45 eV off for electrons and 0.53 for holes (root mean square), with the largest misses on wide gaps. Their differences between two substrates under one metal beat predicting none, though for electrons only narrowly without the gaps of over 5 eV, but those between two metals on one substrate didn't: they were 0.44 eV off against 0.38, though 70% of those measured at 0.2 eV or more had the right sign. The works were compared with those of 62 pairs, mostly from liquid drops on ceramics or glass and then raised by 28% (the median by which the solid metals' calculated surface energies exceed their liquids' measured surface tensions), and were 0.76 J/m² too high on average, most of all on nitrides, SiC and diamond, and their differences were worse than predicting none (1.04 against 0.54 J/m²). The dipole is unchecked. Where two metals' barriers were calculated to differ by 0.65 eV or more, the measured difference was typically a third of that, so a ranking of metals is the calculation's, and may not hold in real contacts. The 25 electron barriers that were calculated at 0.6 eV or less, with 1.5 eV or more for holes, were 0.5 eV too low on average. About a fifth of the library was added after this comparison: most of its magnets, ordered alloys and semimetals, every crystal of over 24 atoms, and those with Pr, Nd or a noble gas. Eleven electron barriers with those metals, seven of them Cr's, were then 0.77 eV off, or 0.43 without Cr on BN, which was 2.2 eV too low. Three more were stopped unfinished.", "properties": {"electron barrier": {"bar": "missed, with an error in a change of substrate of 0.63 eV, against a bar of 0.40 and 1.31 for predicting no change", "least_change_taken_as_resolved": "0.65 eV"}, "hole barrier": {"bar": "missed, with an error in a change of substrate of 0.80 eV, against a bar of 0.40 and 1.71 for predicting no change", "least_change_taken_as_resolved": "0.8 eV"}}, "failed": {"a barrier's change between two metals on one substrate": "an error of 0.44 eV, against a bar of 0.40 and 0.38 for predicting no change", "work of separation": "an error in a change of 1.04 J/m², against a bar of 0.45 and 0.54 for predicting no change"}}, "known_limit": "Against measurements of liquid metals on crystals with a gap, this method's works of separation did worse than predicting no change. They are those of ideal, clean faces, and can be many times the measured ones, above all on diamond, SiC and nitrides.", "warnings": ["Nothing tests how far the two crystals would react in time, or whether this interface could be grown. Other faces, endings or oxygen contents can give very different values."], "caution": "Some of these results are doubtful; see the notes after them.", "substrate": {"formula": "Ca3BiN", "space_group": "Pm-3m", "lattice_lengths_A": [4.877, 4.877, 4.877], "face": "(100)", "cells_in_the_ending": 2, "outer_planes_before_relaxing": "Ca₂N, Ca₂Bi₂ at 2.4 Å", "on_the_relaxed_bare_face": "each element's outermost atom lies at a depth of 0.0 Å for Ca, 0.1 Å for N and 2.3 Å for Bi", "hse06_gap_eV": 0.6, "r2scan_rvv10_gap_without_spin_orbit_coupling_eV": 0.7, "spin_orbit_coupling_included": true, "bare_ionisation_energy_eV": 2.1, "bare_electron_affinity_eV": 1.49}, "film": {"formula": "TiRe", "space_group": "Pm-3m", "lattice_lengths_A": [3.097, 3.097, 3.097], "face": "(100)", "cells_in_the_ending": 1, "outer_planes_before_relaxing": "Re, Ti at 1.5 Å", "on_the_relaxed_bare_face": "each element's outermost atom lies at a depth of 0.0 Å for Re and 1.5 Å for Ti", "note": "The lattice lengths are the unstrained crystal's, and the bare levels the strained film's.", "bare_work_function_eV": 4.57}, "fit": "10 cells of TiRe(100) on 4 of Ca₃BiN(100), with [03-1] along [001], in 95.1 Å² and 180 atoms; the film is strained by −0.4% and −0.4% in the plane and +0.7% along its normal", "values": {"electron_barrier_eV": null, "hole_barrier_eV": null, "work_of_separation_J_per_m2": 2.04, "shortest_distance_across_A": 1.81, "interface_dipole_eV": null}, "standard_errors": {"electron_barrier_eV": null, "hole_barrier_eV": null, "interface_dipole_eV": null}, "definitions": {"electron_barrier_eV": "The substrate's conduction edge less the Fermi level.", "hole_barrier_eV": "The Fermi level less the substrate's valence edge.", "work_of_separation_J_per_m2": "The energy to part the interface into two relaxed slabs, with the film still strained.", "shortest_distance_across_A": "The shortest distance between an atom of the substrate and one of the film.", "interface_dipole_eV": "How far joining raises the film's levels against the substrate's, from where a common vacuum level puts them.", "standard_errors": "Rough allowances for tied endings, a field in a slab, charge in r²SCAN's bands or a semimetal's gap on the k-mesh. They aren't statistical, and leave out the method's own error."}, "search": ["the learned potential PET-MAD, with D3's dispersion, relaxed 32 placings of 4 pairs of endings, and has a work of separation of 2.33 J/m² for this one, against its own bare slabs", "Ca₃BiN(100) is made neutral by a partly filled outer plane, and ends, before relaxing and in 2 cells of its face, in Ca₂N, Ca₂Bi₂ at 2.4 Å", "TiRe ends, before relaxing and in one cell of its face, in Re, Ti at 1.5 Å"], "other_endings": null, "bonding": "shortest distance across 1.81 Å (Re–N, the film's atom first); contacts within 1.17 times their covalent radii and 0.7 Å of both atoms' shortest: Re–N 3.2 per nm² at 1.81–1.96 Å, Re–Ca 8.4 per nm² at 3.04–3.55 Å, Ti–Ca 3.2 per nm² at 3.37–3.65 Å", "structure": {"cell_A": [[0.0, 9.754, 0.0], [-9.754, 0.0, 0.0], [0.0, 0.0, 50.4]], "symbols": "Ca Ca N Ca Bi Ca Bi Ca Ca N Ca Ca N Ca Bi Ca Bi Ca Ca N Ca Ca N Ca Bi Ca Bi Ca Ca N Ca Ca N Ca Bi Ca Bi Ca Ca N Ca Ca N Ca Bi Ca Bi Ca Ca N Ca Ca N Ca Bi Ca Bi Ca Ca N Ca Ca N Ca Bi Ca Bi Ca Ca N Ca Ca N Ca Bi Ca Bi Ca Ca N Ca Ca N Ca Bi Ca Bi Ca Ca N Ca Ca N Ca Bi Ca Bi Ca Ca N Ti Re Ti Re Ti Re Ti Re Ti Re Ti Re Ti Re Ti Re Ti Re Ti Re Ti Re Ti Re Ti Re Ti Re Ti Re Ti Re Ti Re Ti Re Ti Re Ti Re Ti Re Ti Re Ti Re Ti Re Ti Re Ti Re Ti Re Ti Re Ti Re Ti Re Ti Re Ti Re Ti Re Ti Re Ti Re Ti Re Ti Re Ti Re Ti Re Ti Re", "substrate_atoms": 100, "positions_from_the_learned_potential_A": [[-0.31, 2.44, 6.68], [-2.96, 9.75, 6.61], [-2.41, 2.44, 6.68], [-2.73, 2.44, 8.98], [-9.69, 9.75, 8.86], [-7.14, 2.44, 9.12], [-4.94, 9.75, 9.17], [-0.03, 2.44, 11.36], [-2.43, 9.75, 11.42], [-2.43, 2.44, 11.48], [-4.86, 2.44, 11.53], [-7.33, 0.0, 11.46], [-7.33, 2.44, 11.42], [-2.44, 2.44, 13.88], [0.0, 0.0, 13.88], [-7.32, 2.44, 13.88], [-4.88, 0.0, 13.88], [0.0, 2.44, 16.32], [-2.44, 0.0, 16.32], [-2.44, 2.44, 16.32], [-4.88, 2.44, 16.32], [-7.32, 0.0, 16.32], [-7.32, 2.44, 16.32], [-2.44, 2.44, 18.76], [0.0, 0.0, 18.76], [-7.32, 2.44, 18.76], [-4.88, 0.0, 18.76], [0.0, 2.44, 21.19], [-2.44, 0.0, 21.19], [-2.44, 2.44, 21.19], [-4.88, 2.44, 21.19], [-7.32, 0.0, 21.19], [-7.32, 2.44, 21.19], [-2.44, 2.44, 23.63], [0.0, 0.0, 23.63], [-7.32, 2.44, 23.63], [-4.88, 0.0, 23.63], [-9.75, 2.41, 25.95], [-2.45, 9.75, 26.12], [-2.42, 2.42, 26.11], [-4.86, 2.41, 26.13], [-7.3, 9.74, 26.12], [-7.31, 2.45, 26.07], [-2.14, 2.41, 28.45], [-9.71, 0.01, 28.45], [-7.49, 2.54, 28.38], [-4.92, 9.75, 28.59], [-4.75, 2.65, 30.6], [-7.52, 9.64, 30.92], [-6.77, 2.3, 31.72], [-0.31, 7.32, 6.68], [-2.96, 4.87, 6.61], [-2.41, 7.31, 6.68], [-2.73, 7.31, 8.98], [-9.69, 4.88, 8.86], [-7.14, 7.31, 9.12], [-4.94, 4.87, 9.17], [-0.03, 7.31, 11.36], [-2.43, 4.88, 11.42], [-2.43, 7.31, 11.48], [-4.86, 7.31, 11.53], [-7.33, 4.88, 11.46], [-7.33, 7.31, 11.42], [-2.44, 7.32, 13.88], [0.0, 4.88, 13.88], [-7.32, 7.32, 13.88], [-4.88, 4.88, 13.88], [0.0, 7.32, 16.32], [-2.44, 4.88, 16.32], [-2.44, 7.32, 16.32], [-4.88, 7.32, 16.32], [-7.32, 4.88, 16.32], [-7.32, 7.32, 16.32], [-2.44, 7.32, 18.76], [0.0, 4.88, 18.76], [-7.32, 7.32, 18.76], [-4.88, 4.88, 18.76], [0.0, 7.32, 21.19], [-2.44, 4.88, 21.19], [-2.44, 7.32, 21.19], [-4.88, 7.32, 21.19], [-7.32, 4.88, 21.19], [-7.32, 7.32, 21.19], [-2.44, 7.32, 23.63], [0.0, 4.88, 23.63], [-7.32, 7.32, 23.63], [-4.88, 4.88, 23.63], [-0.01, 7.35, 26.02], [-2.48, 4.89, 26.06], [-2.45, 7.34, 26.16], [-4.89, 7.35, 26.16], [-7.29, 4.9, 25.98], [-7.32, 7.31, 26.07], [-2.33, 7.36, 28.58], [-0.04, 4.87, 28.13], [-7.52, 7.19, 28.5], [-4.89, 4.88, 28.36], [-5.37, 6.35, 31.17], [-9.32, 5.01, 31.12], [-7.65, 7.16, 31.05], [-2.2, 4.06, 43.79], [-0.25, 3.09, 42.41], [-2.2, 4.06, 40.77], [-0.25, 3.08, 39.24], [-2.18, 4.07, 37.73], [-0.19, 3.1, 36.12], [-2.12, 4.07, 34.77], [-0.6, 2.66, 33.01], [-9.02, 5.04, 43.79], [-7.07, 4.06, 42.41], [-9.02, 5.04, 40.77], [-7.07, 4.06, 39.24], [-9.0, 5.04, 37.65], [-7.1, 4.09, 36.02], [-9.03, 5.03, 34.42], [-6.97, 3.83, 32.88], [-6.1, 6.01, 43.79], [-4.15, 5.04, 42.41], [-6.1, 6.01, 40.77], [-4.15, 5.04, 39.24], [-6.12, 6.02, 37.64], [-4.17, 5.04, 36.12], [-6.08, 6.04, 34.41], [-3.62, 4.65, 32.99], [-1.22, 1.14, 43.79], [-9.02, 0.16, 42.41], [-1.22, 1.14, 40.77], [-9.02, 0.16, 39.24], [-1.21, 1.13, 37.74], [-9.0, 0.14, 36.1], [-1.29, 1.1, 34.81], [-9.65, 0.25, 33.03], [-8.05, 2.11, 43.79], [-6.1, 1.13, 42.41], [-8.05, 2.11, 40.77], [-6.1, 1.13, 39.24], [-8.05, 2.12, 37.66], [-6.15, 1.16, 36.1], [-8.11, 2.1, 34.49], [-5.82, 1.2, 33.04], [-5.12, 3.09, 43.79], [-3.17, 2.11, 42.41], [-5.12, 3.09, 40.77], [-3.17, 2.11, 39.24], [-5.16, 3.11, 37.69], [-3.19, 2.15, 36.24], [-5.14, 3.13, 34.61], [-3.09, 2.2, 33.04], [-0.24, 7.96, 43.79], [-8.05, 6.99, 42.41], [-0.24, 7.97, 40.77], [-8.05, 6.99, 39.24], [-0.21, 7.94, 37.69], [-8.02, 6.97, 36.0], [-0.23, 7.93, 34.61], [-8.02, 7.05, 32.81], [-7.07, 8.94, 43.79], [-5.12, 7.96, 42.41], [-7.07, 8.94, 40.77], [-5.12, 7.96, 39.24], [-7.08, 8.93, 37.64], [-5.17, 7.96, 36.08], [-7.08, 8.97, 34.42], [-4.8, 8.64, 33.01], [-4.15, 0.16, 43.79], [-2.2, 8.94, 42.41], [-4.15, 0.16, 40.77], [-2.2, 8.94, 39.24], [-4.17, 0.16, 37.73], [-2.18, 8.87, 36.21], [-4.08, 0.19, 34.81], [-2.17, 8.74, 33.0], [-3.17, 6.99, 43.79], [-1.22, 6.01, 42.41], [-3.17, 6.99, 40.77], [-1.22, 6.01, 39.24], [-3.2, 6.98, 37.71], [-1.19, 6.03, 36.12], [-3.24, 6.98, 34.67], [-1.6, 6.29, 33.01]], "relaxed_positions_A": [[-0.31, 2.44, 6.68], [-2.96, 9.75, 6.61], [-2.41, 2.44, 6.68], [-2.73, 2.44, 8.98], [-9.69, 9.75, 8.86], [-7.14, 2.44, 9.12], [-4.94, 9.75, 9.17], [-0.03, 2.44, 11.36], [-2.43, 9.75, 11.42], [-2.43, 2.44, 11.48], [-4.86, 2.44, 11.53], [-7.33, 0.0, 11.46], [-7.33, 2.44, 11.42], [-2.44, 2.44, 13.88], [0.0, 0.0, 13.88], [-7.32, 2.44, 13.88], [-4.88, 0.0, 13.88], [0.0, 2.44, 16.32], [-2.44, 0.0, 16.32], [-2.44, 2.44, 16.32], [-4.88, 2.44, 16.32], [-7.32, 0.0, 16.32], [-7.32, 2.44, 16.32], [-2.44, 2.44, 18.76], [0.0, 0.0, 18.76], [-7.32, 2.44, 18.76], [-4.88, 0.0, 18.76], [0.0, 2.44, 21.19], [-2.44, 0.0, 21.19], [-2.44, 2.44, 21.19], [-4.88, 2.44, 21.19], [-7.32, 0.0, 21.19], [-7.32, 2.44, 21.19], [-2.44, 2.44, 23.63], [0.0, 0.0, 23.63], [-7.32, 2.44, 23.63], [-4.88, 0.0, 23.63], [-9.74, 2.41, 25.94], [-2.45, 9.74, 26.11], [-2.42, 2.42, 26.11], [-4.87, 2.41, 26.13], [-7.31, 9.74, 26.1], [-7.31, 2.44, 26.07], [-2.14, 2.42, 28.41], [-9.71, -0.0, 28.44], [-7.48, 2.52, 28.37], [-4.94, 9.74, 28.61], [-4.7, 2.61, 30.6], [-7.52, 9.62, 30.93], [-6.71, 2.32, 31.74], [-0.31, 7.32, 6.68], [-2.96, 4.87, 6.61], [-2.41, 7.31, 6.68], [-2.73, 7.31, 8.98], [-9.69, 4.88, 8.86], [-7.14, 7.31, 9.12], [-4.94, 4.87, 9.17], [-0.03, 7.31, 11.36], [-2.43, 4.88, 11.42], [-2.43, 7.31, 11.48], [-4.86, 7.31, 11.53], [-7.33, 4.88, 11.46], [-7.33, 7.31, 11.42], [-2.44, 7.32, 13.88], [0.0, 4.88, 13.88], [-7.32, 7.32, 13.88], [-4.88, 4.88, 13.88], [0.0, 7.32, 16.32], [-2.44, 4.88, 16.32], [-2.44, 7.32, 16.32], [-4.88, 7.32, 16.32], [-7.32, 4.88, 16.32], [-7.32, 7.32, 16.32], [-2.44, 7.32, 18.76], [0.0, 4.88, 18.76], [-7.32, 7.32, 18.76], [-4.88, 4.88, 18.76], [0.0, 7.32, 21.19], [-2.44, 4.88, 21.19], [-2.44, 7.32, 21.19], [-4.88, 7.32, 21.19], [-7.32, 4.88, 21.19], [-7.32, 7.32, 21.19], [-2.44, 7.32, 23.63], [0.0, 4.88, 23.63], [-7.32, 7.32, 23.63], [-4.88, 4.88, 23.63], [-0.01, 7.34, 26.02], [-2.47, 4.89, 26.06], [-2.45, 7.33, 26.15], [-4.89, 7.34, 26.14], [-7.3, 4.89, 25.98], [-7.32, 7.31, 26.08], [-2.34, 7.34, 28.56], [-0.03, 4.86, 28.14], [-7.5, 7.21, 28.45], [-4.89, 4.86, 28.38], [-5.41, 6.34, 31.15], [-9.35, 5.05, 31.11], [-7.69, 7.13, 31.13], [-2.19, 4.07, 43.84], [-0.24, 3.1, 42.47], [-2.19, 4.07, 40.83], [-0.24, 3.09, 39.29], [-2.17, 4.09, 37.77], [-0.2, 3.09, 36.18], [-2.12, 4.09, 34.8], [-0.53, 2.7, 33.1], [-9.02, 5.05, 43.84], [-7.07, 4.07, 42.47], [-9.02, 5.05, 40.83], [-7.07, 4.07, 39.29], [-9.0, 5.05, 37.7], [-7.09, 4.1, 36.08], [-9.04, 5.01, 34.47], [-7.02, 3.79, 32.92], [-6.09, 6.02, 43.84], [-4.14, 5.05, 42.47], [-6.09, 6.02, 40.83], [-4.14, 5.05, 39.29], [-6.11, 6.03, 37.69], [-4.16, 5.05, 36.17], [-6.07, 6.03, 34.45], [-3.66, 4.72, 33.05], [-1.22, 1.15, 43.84], [-9.02, 0.17, 42.47], [-1.22, 1.15, 40.83], [-9.02, 0.17, 39.29], [-1.2, 1.13, 37.78], [-9.02, 0.15, 36.17], [-1.29, 1.09, 34.85], [-9.68, 0.23, 33.07], [-8.04, 2.12, 43.84], [-6.1, 1.14, 42.47], [-8.04, 2.12, 40.83], [-6.1, 1.14, 39.29], [-8.04, 2.12, 37.72], [-6.12, 1.17, 36.15], [-8.1, 2.1, 34.57], [-5.81, 1.2, 33.08], [-5.12, 3.1, 43.84], [-3.17, 2.12, 42.47], [-5.12, 3.1, 40.83], [-3.17, 2.12, 39.29], [-5.15, 3.11, 37.73], [-3.17, 2.16, 36.29], [-5.13, 3.13, 34.67], [-3.05, 2.29, 33.16], [-0.24, 7.97, 43.84], [-8.05, 7.0, 42.47], [-0.24, 7.98, 40.83], [-8.05, 7.0, 39.29], [-0.21, 7.96, 37.74], [-8.02, 6.98, 36.04], [-0.24, 7.93, 34.67], [-8.04, 7.06, 32.9], [-7.07, 8.95, 43.84], [-5.12, 7.97, 42.47], [-7.07, 8.95, 40.83], [-5.12, 7.97, 39.29], [-7.07, 8.94, 37.7], [-5.17, 7.99, 36.13], [-7.09, 8.99, 34.5], [-4.84, 8.65, 33.05], [-4.14, 0.17, 43.84], [-2.19, 8.95, 42.47], [-4.14, 0.17, 40.83], [-2.19, 8.95, 39.29], [-4.17, 0.17, 37.78], [-2.19, 8.89, 36.26], [-4.06, 0.23, 34.84], [-2.18, 8.72, 33.07], [-3.17, 7.0, 43.84], [-1.22, 6.02, 42.47], [-3.17, 7.0, 40.83], [-1.22, 6.02, 39.29], [-3.19, 6.98, 37.75], [-1.2, 6.03, 36.18], [-3.25, 6.99, 34.72], [-1.59, 6.28, 33.08]], "largest_force_eV_per_A": 0.078}, "notes_on_the_results": {"warnings": ["Ca₃BiN's bare levels, and so the dipole, are those of its partly filled plane, and may be far from a real surface's. So may the line-up, where the crystals hardly bond.", "The Fermi level has reached r²SCAN's own valence band, whose carriers hold it back, so the barriers are less sure. The edges are read just behind the relaxed atoms.", "The joined cell has rearranged, moving an atom of Ca in Ca₃BiN by 2.1 Å, and another search could end elsewhere.", "The crystals have begun to react or mix, and the values include that. These atoms have lost at least half of their shortest bonds to their own crystal, and are bonded to the other: 1 N of Ca₃BiN (from Ca to Re) and 1 Ca of Ca₃BiN (from N to Re).", "The joined cell is the search's own, and wasn't started again from the lower bare film, so it may not be the lowest. A lower one would have a higher work, and could have another line-up and dipole.", "The comparison with measurements had each search's own bare slabs and joined cell, so it doesn't test a work that is found this way.", "The comparison with measurements had no search of the whole zone, and took every spin–orbit shift from r²SCAN, so it doesn't test how the edges of Ca₃BiN are found here."], "why_null": "Values of electron_barrier_eV, hole_barrier_eV, interface_dipole_eV and other_endings that aren't known to be sound are left out."}, "run_times": ["structure search with the learned potential PET-MAD and D3 (180 atoms): 341 s on 16 vCPUs (AMD EPYC).", "r²SCAN+rVV10 potentials and edges of a bulk crystal in our DFT code (5 atoms): 5 s on 16 vCPUs (AMD EPYC).", "HSE06 band edges of a bulk crystal in our DFT code (5 atoms): 7 s on 16 vCPUs (AMD EPYC).", "r²SCAN+rVV10 relaxation of a slab in our DFT code (180 atoms): 5,737 s on 16 vCPUs (Intel Xeon).", "r²SCAN+rVV10 single point of a slab in our DFT code (180 atoms): 1,960 s on 60 vCPUs (Intel Xeon).", "r²SCAN+rVV10 relaxation of a slab in our DFT code, 6 runs (80 to 180 atoms): 77 to 1,187 s each on 16 vCPUs (AMD EPYC, Intel Xeon).", "r²SCAN+rVV10 single point of a slab in our DFT code, 4 runs (80 to 100 atoms): 149 to 1,498 s each on 16 vCPUs (AMD EPYC, Intel Xeon).", "r²SCAN+rVV10 single point of a slab in our DFT code, 2 runs (180 atoms): 401 to 530 s each on 60 vCPUs (Intel Xeon).", "r²SCAN+rVV10 relaxation of the film that starts from the table's slab in our DFT code (80 atoms): 80 s on 16 vCPUs (Intel Xeon).", "r²SCAN+rVV10 single point of the film that starts from the table's slab in our DFT code (80 atoms): 166 s on 16 vCPUs (Intel Xeon).", "HSE06 band edges of Ca₃BiN, at listed points and over the zone, in our DFT code (5 atoms): 8 s on 16 vCPUs (AMD EPYC).", "HSE06 band edges of Ca₃BiN over the zone, without and with spin–orbit coupling, each started from r²SCAN, in our DFT code (5 atoms): 58 s on 16 vCPUs (Intel Xeon)."]}